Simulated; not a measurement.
{"title": "Ordered monolayers of R–COOH (R = undec-10-enyl) on bare Ta(110)", "method": "Plane-wave PAW DFT in VASP 6.6.1, at 0 K with no vibrations. rev-vdW-DF2 relaxed the structures, and r²SCAN+rVV10, optB88-vdW and BEEF-vdW are single points on those. The three vdW-DFs use VASP's recommended PAW datasets at 500 eV, and r²SCAN+rVV10 harder ones at 600 eV. The single points have real-space projectors, a dipole correction and on a metal a finer mesh of k-points than the relaxations. Smearing is Gaussian, of 0.15 eV on a metal and otherwise 0.03, and energies are extrapolated to none. At each density, rigid molecules with extended chains were packed from random starts, the learned potential PET-MAD-S with D3 relaxed and varied the best of those, and DFT relaxed the lowest few. The free molecule is the lowest of up to four conformers, with its chain extended. A second search on the potential began from the lowest arrangements of the heads and their protons that it had found with ethyl tails.", "known_errors": "This kind of calculation missed our marks against measured monolayers, each of which was compared at its measured density, or else at the one with the lowest energy per molecule. For 33 layers the change of work function was off by 0.5 to 0.6 eV (69 to 87%, by the functional), mostly too negative, which is about as poor as guessing one value. Only 8 of those were measured from a clean face, and there rev-vdW-DF2 was off by 0.4 eV (56%). The tilts of 22 were off by 23° (109%), mostly too large. The thicknesses of 13 were off by 18%, and the densities of 18 by 19%, both mostly too small. The energies are unchecked. A second, harder search of 55 random layers found a packing over 0.1 eV lower for 3 of them, by up to 0.3 eV (16%). It moved their changes of work function, which depend strongly on the packing, by about 0.14 eV (12%) on average, and by up to 1.6 eV. Finer k-points moved 16 layers' energies by at most 0.02 eV (0.3% on average). The layer is a perfect crystal with at most three molecules in its cell, on a flat face. So small a cell can space the heads unevenly, which overstates a layer's crowding. A real layer has disordered chains, domains and pinholes, and may rebuild the face, as thiolates do on Cu, Ag and Au by binding adatoms. The search started from the stated form of the head, with acidic protons free to move, so another form may be lower. No barrier to forming the layer, or to its falling apart, was calculated. The energies leave out the entropy that a gas loses on binding, and any solvent, so they don't by themselves say which density forms. ", "face": {"name": "bare Ta(110)", "made": "The slab was cut from the bulk crystal, with 4 atomic layers. The lowest 2 are held at the bulk's places. It keeps the lattice constants of r²SCAN+rVV10, and was relaxed again in each layer's own cell."}, "molecule": {"formula": "C₁₂H₂₂O₂", "smiles": "OC(=O)CCCCCCCCCC=C", "R": "undec-10-enyl"}, "equation": "R–COOH → RCOO* + ½ H₂", "notation": "* marks what is on the face, and a negative energy is downhill from the clean face and the gas. A tilt is from the face's normal, and the thickness runs from the clean face's highest atom to each molecule's highest, both other than H, and is averaged over the cell's molecules. The change of work function is that of the vacuum level over the face, against that under the slab.", "layers": [{"molecules_per_nm²": 5.21, "area_per_molecule_Å²": 19.2, "molecules_in_the_cell": 2, "k_points": "5×9", "energy_of_the_equation_per_molecule_eV": {"rev-vdW-DF2": -3.92, "r²SCAN+rVV10": -4.32, "optB88-vdW": -4.3, "BEEF-vdW": -3.11}, "energy_per_area_in_rev-vdW-DF2_eV_per_nm²": -20.4, "change_of_work_function_eV": {"rev-vdW-DF2": -0.99, "r²SCAN+rVV10": -1.12, "optB88-vdW": -0.91, "BEEF-vdW": -0.87}, "work_function_of_the_clean_slab_eV": {"rev-vdW-DF2": 5.02, "r²SCAN+rVV10": 5.0, "optB88-vdW": 4.99, "BEEF-vdW": 5.01}, "tilt_of_each_tail_degrees": [29, 30], "thickness_Å": 14.1, "gauche_bonds_within_the_cell's_tails": 0, "each_molecule's_bonds_to_the_face_Å": ["O–Ta 2.12, O–Ta 2.15, O–Ta 2.21, O–Ta 2.25, C–Ta 2.29, C–Ta 2.49, C–Ta 2.97", "O–Ta 2.12, O–Ta 2.18, O–Ta 2.19, O–Ta 2.19, O–Ta 2.24, C–Ta 2.37, C–Ta 2.43, C–Ta 2.68"], "packings_relaxed_with_the_potential": 236, "DFT's_other_packings_above_it_eV_per_molecule": [0.01, 0.04, 0.13, 0.31, 0.31], "notes_on_the_results": {"doubts": ["A carboxylate has bent over, and binds through its carbon too, with two single C–O bonds. Its dipole is unlike the upright form's."]}}, {"molecules_per_nm²": 4.35, "area_per_molecule_Å²": 23.0, "molecules_in_the_cell": 1, "k_points": "8×10", "energy_of_the_equation_per_molecule_eV": {"rev-vdW-DF2": -4.12, "r²SCAN+rVV10": -4.53, "optB88-vdW": -4.48, "BEEF-vdW": -3.5}, "energy_per_area_in_rev-vdW-DF2_eV_per_nm²": -17.9, "change_of_work_function_eV": {"rev-vdW-DF2": -1.26, "r²SCAN+rVV10": -1.43, "optB88-vdW": -1.19, "BEEF-vdW": -1.17}, "work_function_of_the_clean_slab_eV": {"rev-vdW-DF2": 4.98, "r²SCAN+rVV10": 5.01, "optB88-vdW": 4.99, "BEEF-vdW": 5.01}, "tilt_of_each_tail_degrees": [38], "thickness_Å": 13.0, "gauche_bonds_within_the_cell's_tails": 0, "each_molecule's_bonds_to_the_face_Å": ["O–Ta 2.13, O–Ta 2.16, O–Ta 2.20, O–Ta 2.22, O–Ta 2.34, C–Ta 2.37, C–Ta 2.41, C–Ta 2.73, O–Ta 2.85"], "packings_relaxed_with_the_potential": 227, "DFT's_other_packings_above_it_eV_per_molecule": [0.05, 0.12], "notes_on_the_results": {"doubts": ["A carboxylate has bent over, and binds through its carbon too, with two single C–O bonds. Its dipole is unlike the upright form's."]}}, {"molecules_per_nm²": 3.72, "area_per_molecule_Å²": 26.8, "molecules_in_the_cell": 2, "k_points": "4×8", "energy_of_the_equation_per_molecule_eV": {"rev-vdW-DF2": -4.3, "r²SCAN+rVV10": -4.71, "optB88-vdW": -4.67, "BEEF-vdW": -3.59}, "energy_per_area_in_rev-vdW-DF2_eV_per_nm²": -16.0, "change_of_work_function_eV": {"rev-vdW-DF2": -1.12, "r²SCAN+rVV10": -1.28, "optB88-vdW": -1.06, "BEEF-vdW": -1.02}, "work_function_of_the_clean_slab_eV": {"rev-vdW-DF2": 5.06, "r²SCAN+rVV10": 5.01, "optB88-vdW": 4.99, "BEEF-vdW": 5.01}, "tilt_of_each_tail_degrees": [49, 52], "thickness_Å": 11.2, "gauche_bonds_within_the_cell's_tails": 0, "each_molecule's_bonds_to_the_face_Å": ["O–Ta 2.10, O–Ta 2.20, O–Ta 2.20, O–Ta 2.25, O–Ta 2.27, C–Ta 2.34, C–Ta 2.43, C–Ta 2.73", "O–Ta 2.12, O–Ta 2.12, O–Ta 2.15, O–Ta 2.19, C–Ta 2.33, C–Ta 2.49, C–Ta 2.94"], "packings_relaxed_with_the_potential": 238, "DFT's_other_packings_above_it_eV_per_molecule": [0.06, 0.16], "notes_on_the_results": {"doubts": ["A carboxylate has bent over, and binds through its carbon too, with two single C–O bonds. Its dipole is unlike the upright form's."]}}], "between_the_densities": {"molecules_per_nm²_with_the_lowest_energy_per_molecule": {"rev-vdW-DF2": 3.72, "r²SCAN+rVV10": 3.72, "optB88-vdW": 3.72, "BEEF-vdW": 3.72}, "one_density_is_within_0.05_eV_of_the_lowest_in_every_method": true, "energy_of_each_added_molecule_eV": {"from 3.72 to 4.35 per nm²": {"rev-vdW-DF2": -3.0, "r²SCAN+rVV10": -3.5, "optB88-vdW": -3.3, "BEEF-vdW": -3.0}, "from 4.35 to 5.21 per nm²": {"rev-vdW-DF2": -2.9, "r²SCAN+rVV10": -3.2, "optB88-vdW": -3.4, "BEEF-vdW": -1.2}}, "note": "An added molecule's energy is a small difference between two layers, which magnifies their errors several times."}, "structure_of_one_layer": {"molecules_per_nm²": 4.35, "cell_Å": [[4.754, 2.689, 0.0], [-3.803, 2.689, 0.0], [0.0, 0.0, 42.0]], "atoms_Å": ["Ta 0.95 1.34 1.00 held", "Ta 1.90 2.69 3.33 held", "Ta -1.89 1.32 5.61", "Ta -0.98 2.61 7.89", "Ta 0.00 4.03 1.00 held", "Ta 0.00 0.00 3.33 held", "Ta 0.96 1.33 5.67", "Ta 1.94 2.71 7.96", "Ta -1.90 1.34 1.00 held", "Ta -0.95 2.69 3.33 held", "Ta 0.01 4.03 5.67", "Ta -0.06 -0.05 8.01", "O 2.05 1.20 9.45", "C 3.29 1.86 9.76", "O 4.33 0.93 9.38", "C 3.31 2.27 11.21", "C 4.48 3.13 11.67", "C 4.28 3.56 13.13", "C 5.41 4.41 13.70", "C 5.16 4.84 15.15", "C 6.28 5.69 15.75", "C 6.02 6.10 17.20", "C 7.15 6.93 17.80", "C 6.90 7.31 19.27", "C 8.00 8.15 19.85", "C 8.79 7.79 20.87", "H 3.23 1.35 11.82", "H 2.37 2.83 11.36", "H 4.58 4.02 11.02", "H 5.43 2.57 11.57", "H 3.33 4.12 13.20", "H 4.15 2.66 13.76", "H 6.37 3.85 13.64", "H 5.55 5.32 13.07", "H 5.01 3.93 15.77", "H 4.20 5.40 15.20", "H 6.43 6.59 15.13", "H 7.23 5.13 15.69", "H 5.85 5.20 17.82", "H 5.07 6.68 17.25", "H 7.29 7.86 17.21", "H 8.10 6.38 17.72", "H 6.78 6.38 19.87", "H 5.94 7.86 19.34", "H 8.16 9.12 19.37", "H 8.66 6.82 21.37", "H 9.58 8.44 21.24"]}, "run_times": ["rev-vdW-DF2 relaxation of a molecule in VASP, with the learned potential PET-MAD-S choosing the steps, 4 runs (36 atoms): 355 to 685 s each on 32 vCPUs (AMD EPYC, Intel Xeon).", "single points of a molecule in VASP, in rev-vdW-DF2, optB88-vdW, BEEF-vdW (36 atoms): 365 s on 32 vCPUs (AMD EPYC).", "single points of a molecule in VASP, in r²SCAN+rVV10 (36 atoms): 386 s on 32 vCPUs (AMD EPYC).", "rev-vdW-DF2 relaxation of a molecule in VASP, with the learned potential PET-MAD-S choosing the steps (2 atoms): 160 s on 8 vCPUs (AMD EPYC).", "single points of a molecule in VASP, in rev-vdW-DF2, optB88-vdW, BEEF-vdW (2 atoms): 206 s on 8 vCPUs (AMD EPYC).", "single points of a molecule in VASP, in r²SCAN+rVV10 (2 atoms): 183 s on 8 vCPUs (AMD EPYC).", "search over packings with the learned potential PET-MAD-S and D3, 12 runs (40 to 98 atoms): 193 to 828 s each on 32 vCPUs (AMD EPYC, Intel Xeon).", "rev-vdW-DF2 relaxation in VASP, with the learned potential PET-MAD-S choosing the steps, 11 runs (90 to 98 atoms): 2,043 to 6,442 s each on 32 vCPUs (AMD EPYC, Intel Xeon).", "rev-vdW-DF2 relaxation in VASP, with the learned potential PET-MAD-S choosing the steps, 10 runs (12 to 47 atoms): 560 to 5,720 s each on 16 vCPUs (AMD EPYC, Intel Xeon).", "single points in VASP, in rev-vdW-DF2, optB88-vdW, BEEF-vdW, 2 runs (90 to 98 atoms): 2,447 to 3,118 s each on 32 vCPUs (AMD EPYC).", "single points in VASP, in r²SCAN+rVV10, 6 runs (12 to 98 atoms): 2,152 to 5,456 s each on 32 vCPUs (AMD EPYC, Intel Xeon).", "single points in VASP, in rev-vdW-DF2, with spin, 2 runs (90 to 98 atoms): 1,379 to 1,788 s each on 32 vCPUs (AMD EPYC, Intel Xeon).", "single points in VASP, in rev-vdW-DF2, optB88-vdW, BEEF-vdW, 4 runs (12 to 47 atoms): 1,809 to 4,039 s each on 16 vCPUs (AMD EPYC).", "search over packings with the learned potential PET-MAD-S and D3, 6 runs (22 to 47 atoms): 88 to 421 s each on 16 vCPUs (AMD EPYC, Intel Xeon).", "single points in VASP, in rev-vdW-DF2, with spin (47 atoms): 1,378 s on 16 vCPUs (AMD EPYC)."]}